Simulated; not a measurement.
{"property": "local vibrational modes of a defect", "host": "wurtzite AlN", "formula": "AlN", "defect": "C on a site of N paired with a vacancy of N", "symbol": "C_N–v_N", "charge": "+2", "space_group_of_the_host": "P6_3mc", "series": ["Local modes of C on a site of N paired with another defect, in wurtzite AlN", "Local modes of C_N–v_N in wurtzite AlN, by charge", "Local modes of C_N–v_N(+2) across hosts"], "method": "Every value is calculated by DFT, and not measured, in the plane-wave PAW program VASP 6.6.1, and is in the meta-GGA r²SCAN unless it's under another method's name. The cell has 72 sites, on the lattice of r²SCAN in our DFT code, with one mean-value k-point, a cutoff of 500 eV and the PAW files Al, C_GW_new and N_GW_new. Its charge has a uniform background, and its forces no correction for that. Each run began with a rough one in PBEsol, from neutral atoms, whose mismatch in charge can set off a BRMIX warning there. The form and spin that it starts from were the lowest at this charge in HSE06, in a search of many sites, shapes and spins in our DFT code, on an earlier build, in which this charge is stable for some Fermi levels. That leaves out states whose carrier spreads into the host's bands. Such a search misses a lower form in about 4% of cases. r²SCAN relaxed that start, and moved the light atom (C#1) by ±0.02 Å along three axes. The other force constants began as the perfect supercell's in r²SCAN, with guessed springs for new bonds. Those that a local mode needs were then calculated, by further moves along it, until at least 95% of it lay along calculated moves. That analysis is by our own code. To compare methods, the screened hybrid HSE06 and the GGAs PBEsol and RPBE were each set to relax the defect in that cell, and to move it there along the highest of those modes, up to three (only the highest of a degenerate set), allowing for a small change in their shape. All keep that one lattice. Each method's own would change its values. There is no dispersion term, spin–orbit coupling, temperature or zero-point expansion of the lattice.", "lab_check": "For modes of heavier atoms, r²SCAN passed a check against 45 measured lines in semiconductors, with none in an oxide. It found no mode for one. Its harmonic values of the rest were 2.0% off on average and 9% at worst, and its changes between defects in one host were 8% off, with the right sign in 269 of the 270 that were over 3%. HSE06 was about 2% off, and PBEsol and RPBE 3 to 4% too low. Over both H and heavier atoms, 45 isotope shifts were 4.6% off. Most of the measured lines were read in abstracts, reviews and tables, and no mode in a gap of the host's bands was among them.", "known_error": "In 95 defects in oxides, nitrides and other crystals with wide gaps, a cell of about twice this size changed local modes by 0.5% on average and 2.6% at most, but for one that relaxed otherwise. A 2×2×2 k-mesh changed those of about 120 defects by 0.2% on average and 3% at most. Harder PAW files at 950 eV changed 115 defects' modes by 0.5% on average and 7% at most. Moving every atom changed three defects' by at most 0.2%. A mode near a band's edge can count as local in one cell and not in another, and one can be missed if it's weakly localised, above all in a gap, or if it lies mostly on a displaced neighbour. Under 1,000 cm⁻¹ HSE06's values, which come from its forces, are now and then rough. ", "definitions": "A local mode here lies outside the perfect crystal's phonon bands (over 1% above their top, or in a gap and 2.5% clear of them), and has at least 30% of its kinetic energy on the light atoms and their neighbours. The defect's other atoms may have modes of their own, which are given apart, and only where they were calculated and lie over 2% above the bands. The point group is that of the atoms within about 3 Å of the defect, to 0.05 Å. Modes that it makes degenerate are given as one, at their mean, since the cell's shape and its k-points can split them, and can lower the point group too. Wavenumbers are harmonic unless they're called anharmonic, and are for each element's commonest isotope. Whether a mode shows in infrared absorption or Raman scattering isn't calculated. A light atom's force constants and own wavenumbers are with every other atom held, along its three principal axes, and aren't lines of a spectrum. Its quartiles are those of the wavenumbers among which its kinetic energy along that axis is shared once all atoms move. Inside the host's bands these are rough, since they rest mostly on the perfect crystal's force constants, and are no sharp lines. A small v is a vacancy.", "structure_in_r²SCAN": {"shape": "One C lies on a 4-fold site of N, with 4 Al at 1.86 to 1.94 Å. A 4-fold site of N is empty, 3.06 Å from the C. Of the host's other atoms, these have drawn together: Al–N from 3.08 to 2.20 Å.", "point_group": "Cs", "atoms_Å": {"C#1": "0.000 0.000 0.000", "Al#2": "0.343 -0.195 -1.821", "Al#3": "-1.550 0.887 0.610", "Al#4": "1.627 0.902 0.557", "Al#5": "0.023 -1.863 0.550", "Al#6": "-1.499 0.863 -5.130"}, "largest_force_left_eV/Å": 0.005}, "electrons_in_r²SCAN": {"net_spin_μB": 0, "least_gap_within_one_spin_at_the_k_point_eV": 1.94, "energies_of_other_net_spins_above_it_unrelaxed_eV": {"2 μB": 1.76}}, "top_of_the_host's_phonon_bands_in_r²SCAN": "898 cm⁻¹, from the force constants of a perfect cell of 160 sites. Those lack the long-range field of the longest longitudinal optical waves, which may lie higher, or in a gap. Without that field a gap among the optical bands can also close, and a mode in it then isn't listed.", "local_modes": [{"r²SCAN_wavenumber_cm⁻¹": 925, "degeneracy": 1, "lies": "3% above the host's phonon bands, but so near them that the longest longitudinal optical waves, which the cell lacks, may reach it", "shares_of_its_kinetic_energy": {"C#1": 0.64, "Al#2": 0.08, "Al#3": 0.07}, "moves_for_a_longest_of_1": {"C#1": "0.64 -0.38 -0.67", "Al#2": "-0.07 0.06 0.21", "Al#3": "-0.17 0.10 0.08", "Al#4": "-0.05 0.01 0.02"}, "changes_of_bonds_with_those_moves": {"C#1–Al#2": -1.04, "C#1–Al#3": 1.13, "C#1–Al#4": -0.2, "C#1–Al#5": -0.22}, "direction_of_C#1's_move": "48° from the c axis", "isotopes_in_r²SCAN": [{"change": "¹³C in place of ¹²C at C#1", "no_value": "It then mixes with other modes, or no longer counts as local."}], "by_method_cm⁻¹": {"r²SCAN": 925, "HSE06": 928, "PBEsol": 900, "RPBE": 908}, "methods'_range_as_%_of_their_mean": 3.0}], "light_atoms_in_r²SCAN": [{"atom": "C#1", "neighbours_Å": {"Al#2": 1.863, "Al#3": 1.887, "Al#4": 1.942, "Al#5": 1.943}, "principal_axes": [{"axis": "-0.66 0.38 0.65", "force_constant_eV/Å²": 30.3, "own_wavenumber_cm⁻¹": 829, "quartiles_cm⁻¹": [800, 930, 930]}, {"axis": "-0.50 -0.86 -0.02", "force_constant_eV/Å²": 22.0, "own_wavenumber_cm⁻¹": 706, "quartiles_cm⁻¹": [690, 770, 770]}, {"axis": "0.55 -0.34 0.76", "force_constant_eV/Å²": 19.0, "own_wavenumber_cm⁻¹": 657, "quartiles_cm⁻¹": [460, 730, 750]}]}], "bonds_by_method_Å": {"mean from C#1 to Al#2 and Al#3": {"r²SCAN": 1.875, "HSE06": 1.874, "PBEsol": 1.881, "RPBE": 1.879}}, "host_crystal": {"primitive_cell_Å": ["3.1071 0.0000 0.0000", "-1.5536 2.6908 0.0000", "0.0000 0.0000 4.9789"], "supercell_matrices": {"72 sites": [[-3, -1, -1], [3, 1, -1], [0, -3, 1]]}}, "run_times": ["r²SCAN relaxation, force constants and local modes, in VASP, in the small cell (71 atoms): 1,344 s on 16 vCPUs (AMD EPYC).", "HSE06 relaxation and displacements, in VASP, in the small cell (71 atoms): 453 s on 16 vCPUs (AMD EPYC).", "PBEsol relaxation and displacements, in VASP, in the small cell (71 atoms): 128 s on 16 vCPUs (AMD EPYC).", "RPBE relaxation and displacements, in VASP, in the small cell (71 atoms): 174 s on 16 vCPUs (AMD EPYC).", "r²SCAN single point at another spin, in VASP, in the small cell (71 atoms): 163 s on 16 vCPUs (AMD EPYC)."]}